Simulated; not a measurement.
{"property": "how strain changes a point defect's energies", "host": "rutile SnO2", "formula": "SnO2", "defect": "F on a site of O paired with N on a site of O", "symbol": "F_O–N_O", "method": "Plane-wave PAW DFT, in a supercell of 120 sites with one k-point away from Γ, Gaussian smearing of 0.01 eV and no symmetry, at 0 K and without vibrations, dispersion or spin–orbit coupling. Each charge starts from its own lowest site, structure and spin, which a search of many sites, rebonded shapes and random moves had found in r²SCAN and HSE06, without strain and with an older build. HSE06 relaxed the atoms to 0.005 eV/Å without strain, and to 0.01 at each strain of the series. DD-r²SCAN and r²SCAN each moved the atoms again, without strain. Each method has its own lattice and elastic constants, and its cutoff's middle is 510 eV in HSE06, 570 eV in DD-r²SCAN and 570 eV in r²SCAN. DD-r²SCAN is a dielectric-dependent global hybrid on r²SCAN, whose 24.3% of exact exchange is the inverse of r²SCAN's optical permittivity. G₀W₀ gives only the slope of the host's gap, on r²SCAN's orbitals and lattice and among 4×4×4 k-points, and warned that its gap or screening isn't converged. Each relaxed cell was searched for lower electronic states, with an open shell's net spin held. A strained one starts from the unstrained structure and magnetic order, so another form may come lower under strain. Dipoles come from the stress less the perfect supercell's, averaged over the defect's own symmetry. Charged formation energies have Kumagai and Oba's correction, with r²SCAN's static permittivity and its slope in the strain. Their dipoles take the band edge's own slope, in place of the program's estimated offset.", "known_error": "Against measurements, and as a share of their mean size, HSE06 missed the volumes of 12 dopants in Si, Ge, GaAs and diamond by 20% on average, the pressure shifts of 16 levels in Si, Ge, GaAs and InP by 19%, and the traceless dipoles of 6 defects in Si and diamond by 26%, with every clear sign right. Most of those levels' shifts are largely the band's own. No other host was checked, and so no oxide or nitride.", "definitions": "Strain and stress are positive in tension. The conventional cell's a lies along x and its b in the plane of x and y, and tensors are listed as xx, yy, zz, yz, xz and xy. The elastic dipole is minus the formation energy's slope in the strain, with the atoms' chemical potentials fixed. The relaxation volume is that energy's slope in the pressure, where 1 Å³ is 6.24 meV/GPa. It's the crystal's change of volume at a fixed number of sites. An atom's listed neighbours are only its nearest, and may leave out bonds that are over about a tenth longer. A charged defect's values depend on where its electrons go, and have the Fermi level tied to the valence band's top unless they name the conduction band. Where a strain splits either edge, dipoles and slopes take its mean, while the series takes the highest valence state and the lowest conduction one. Under biaxial strain the crystal is a film on the named plane with a free face, and under uniaxial stress a bar along the named direction with free sides, both by linear elasticity. The values hold only for the printed form and its copies under the host's symmetry. Any form on an unlike site or along an unlike bond wasn't strained, though it can lie close in energy and have slopes of the other sign.", "notes": ["By the search it can also take the charge +5 and +6, at which it wasn't strained.", "All the methods share a supercell and k-point that needn't have the host's symmetry. Where an unpaired electron has nearly equal orbitals to choose from, that can pick one or turn the dipole."], "host_crystal": {"space_group": "P4_2/mnm", "a_b_c_Å": {"HSE06": [4.755, 4.755, 3.188], "DD-r²SCAN": [4.721, 4.721, 3.172], "r²SCAN": [4.76, 4.76, 3.201]}, "volume_per_atom_Å3": {"HSE06": 12.01, "DD-r²SCAN": 11.78, "r²SCAN": 12.08}, "bulk_modulus_GPa": {"HSE06": 206, "DD-r²SCAN": 227, "r²SCAN": 203}, "elastic_constants_in_HSE06_GPa": {"C11": 259, "C12": 173, "C13": 155, "C33": 454, "C44": 101, "C66": 206}, "band_gap_eV": {"HSE06": 2.94, "DD-r²SCAN": 4.32, "r²SCAN": 1.78}, "gap_under_pressure_meV_per_GPa": {"HSE06": 55.0, "DD-r²SCAN": 53.7, "r²SCAN": 53.5, "G₀W₀": 69.0}, "dipole_to_add_per_unit_charge_for_the_conduction_band_in_HSE06_eV": [10.5, 10.5, 15.2, 0.0, 0.0, 0.0]}, "states": [{"charge": 1, "net_spin_μB": 1, "structure_in_HSE06": {"point_group_within_0.04_Å": "mm2", "in_words": "One F has 3 Sn at 2.16 to 2.23 Å, and lies on a site of O, which in the perfect crystal has 3 neighbours at a mean 2.06 Å. One N has 3 Sn at 2.08 to 2.14 Å, and lies on a site of O, which in the perfect crystal has 3 neighbours at a mean 2.06 Å. The largest moments, in μB, are 0.82 on N.", "nearest_atoms_Å": ["F -0.94 -0.94 0.00", "N 0.94 0.94 0.00", "Sn 0.09 0.09 -1.70", "Sn 0.09 0.09 1.70", "Sn 2.45 2.46 0.00", "Sn -2.47 -2.47 0.00"]}, "Bader_charges_and_volumes_in_HSE06": "F -0.80 e and 12.0 Å³; N -1.10 e and 13.6 Å³; the perfect host's O -1.32 e and 13.1 Å³; the perfect host's Sn +2.64 e and 9.8 Å³", "elastic_dipole_eV": {"HSE06": [4.3, 4.3, 6.8, 0.0, 0.0, 6.7], "DD-r²SCAN": [4.5, 4.5, 7.0, 0.0, 0.0, 6.9], "r²SCAN": [4.0, 4.0, 6.5, 0.0, 0.0, 6.3]}, "relaxation_volume_Å3": {"HSE06": 3.7, "DD-r²SCAN": 3.5, "r²SCAN": 3.5}, "relaxation_volume_with_the_Fermi_level_at_the_conduction_band_Å3": {"HSE06": 12.5, "DD-r²SCAN": 12.1, "r²SCAN": 12.1}, "slopes_of_the_formation_energy": {"meV_per_%_of_biaxial_strain": {"(0 0 1)": {"HSE06": -40, "DD-r²SCAN": -41, "r²SCAN": -36}}, "meV_per_%_of_strain_under_uniaxial_stress": {"[1 0 0]": {"HSE06": -8, "DD-r²SCAN": -8, "r²SCAN": -7}}}}, {"charge": 0, "net_spin_μB": 0, "structure_in_HSE06": {"point_group_within_0.1_Å": "mm2", "in_words": "One F has 1 Sn at 2.11 Å and 2 Sn at 2.26 Å, and lies on a site of O, which in the perfect crystal has 3 neighbours at a mean 2.06 Å. One N has 3 Sn at 1.99 to 2.03 Å, and lies on a site of O, which in the perfect crystal has 3 neighbours at a mean 2.06 Å.", "nearest_atoms_Å": ["F -0.95 -0.95 0.00", "N 0.94 0.95 0.00", "Sn 0.15 0.15 -1.64", "Sn 0.15 0.15 1.64", "Sn 2.38 2.38 0.00", "Sn -2.44 -2.44 0.00"]}, "Bader_charges_and_volumes_in_HSE06": "F -0.81 e and 12.1 Å³; N -1.59 e and 14.4 Å³", "elastic_dipole_eV": {"HSE06": [4.5, 4.5, 5.7, 0.0, 0.0, 3.6], "DD-r²SCAN": [4.6, 4.6, 5.9, 0.0, 0.0, 3.7], "r²SCAN": [4.3, 4.3, 5.4, 0.0, 0.0, 3.5]}, "relaxation_volume_Å3": {"HSE06": 3.6, "DD-r²SCAN": 3.4, "r²SCAN": 3.6}, "slopes_of_the_formation_energy": {"meV_per_%_of_biaxial_strain": {"(0 0 1)": {"HSE06": -51, "DD-r²SCAN": -51, "r²SCAN": -48}}, "meV_per_%_of_strain_under_uniaxial_stress": {"[1 0 0]": {"HSE06": -11, "DD-r²SCAN": -10, "r²SCAN": -10}}}}], "levels": [{"transition": "(+1/0)", "above_the_valence_band_eV": {"HSE06": 1.9, "DD-r²SCAN": 2.62, "r²SCAN": 1.08}, "growth_of_its_distance_from_the_valence_band_meV_per_GPa": {"HSE06": 0, "DD-r²SCAN": -1, "r²SCAN": 0}, "growth_of_its_distance_from_the_conduction_band_meV_per_GPa": {"HSE06": 55, "DD-r²SCAN": 54, "r²SCAN": 53}}], "agreement_of_the_methods": "Each of the defect's volumes and slopes has 3 methods. Of the 8 that aren't close to zero, they agree on every sign, and their range is a median 6% of the largest size.", "series_in_HSE06": {"hydrostatic_pressure": {"volume_change_%": [-1.5, 0.0, 1.5], "pressure_GPa": [3.22, 0.0, -2.96], "band_gap_eV": [3.117, 2.944, 2.778], "charge_+1": {"change_in_formation_energy_meV": [72, 0, -72], "the_same_at_the_conduction_band_meV": [245, 0, -238], "mean_distance_from_F_to_its_3_nearest_Sn_Å": [2.195, 2.208, 2.221], "mean_distance_from_N_to_its_3_nearest_Sn_Å": [2.092, 2.103, 2.114]}, "charge_0": {"change_in_formation_energy_meV": [70, 0, -71], "mean_distance_from_F_to_its_3_nearest_Sn_Å": [2.2, 2.213, 2.226], "mean_distance_from_N_to_its_3_nearest_Sn_Å": [1.995, 2.004, 2.012]}, "(+1/0)_above_the_valence_band_eV": [1.897, 1.899, 1.901]}, "biaxial_strain_on_(0 0 1)": {"strain_%": [-2.0, -1.0, 0.0, 1.0, 2.0], "stress_GPa": [-6.99, -3.38, 0.0, 3.14, 6.02], "volume_change_per_unit_strain": 1.32, "band_gap_eV": [3.184, 3.058, 2.944, 2.844, 2.76], "rise_of_the_valence_top_beyond_its_mean_slope_meV": [-8, -2, 0, -2, -9], "charge_+1": {"change_in_formation_energy_meV": [78, 40, 0, -44, -91], "the_same_at_the_conduction_band_meV": [317, 154, 0, -144, -275], "mean_distance_from_F_to_its_3_nearest_Sn_Å": [2.191, 2.2, 2.208, 2.217, 2.227], "mean_distance_from_N_to_its_3_nearest_Sn_Å": [2.088, 2.095, 2.103, 2.11, 2.118]}, "charge_0": {"change_in_formation_energy_meV": [95, 49, 0, -52, -107], "mean_distance_from_F_to_its_3_nearest_Sn_Å": [2.194, 2.203, 2.213, 2.222, 2.232], "mean_distance_from_N_to_its_3_nearest_Sn_Å": [1.994, 1.998, 2.004, 2.008, 2.012]}, "(+1/0)_above_the_valence_band_eV": [1.917, 1.908, 1.899, 1.891, 1.883]}, "uniaxial_stress_along_[1 0 0]": {"strain_%": [-1.0, 0.0, 1.0], "stress_GPa": [-1.34, 0.0, 1.36], "volume_change_per_unit_strain": 0.27, "band_gap_eV": [2.968, 2.944, 2.923], "charge_+1": {"change_in_formation_energy_meV": [6, 0, -13], "the_same_at_the_conduction_band_meV": [29, 0, -34], "mean_distance_from_F_to_its_3_nearest_Sn_Å": [2.207, 2.208, 2.21], "mean_distance_from_N_to_its_3_nearest_Sn_Å": [2.101, 2.103, 2.105]}, "charge_0": {"change_in_formation_energy_meV": [10, 0, -12], "mean_distance_from_F_to_its_3_nearest_Sn_Å": [2.211, 2.213, 2.215], "mean_distance_from_N_to_its_3_nearest_Sn_Å": [2.003, 2.004, 2.005]}, "(+1/0)_above_the_valence_band_eV": [1.904, 1.899, 1.9]}}, "run_times": ["HSE06 relaxation and search for lower states of the perfect supercell, in the DFT code (120 atoms): 27 s on one H200.", "HSE06 relaxation and search for lower states, in the DFT code, 2 runs (120 atoms): 932 to 1,905 s each on 8 vCPUs (AMD EPYC, AMD EPYC 9755).", "HSE06 relaxations and searches for lower states under strain of the perfect supercell, in the DFT code, 2 runs (120 atoms): 42 to 43 s each on one H200.", "HSE06 relaxations and searches for lower states under strain of the perfect supercell, in the DFT code (120 atoms): 67 s on one H100.", "HSE06 relaxations and searches for lower states under strain, in the DFT code, 2 runs (120 atoms): 6,501 to 6,721 s each on 8 vCPUs (AMD EPYC).", "DD-r²SCAN relaxation and search for lower states of the perfect supercell, in the DFT code (120 atoms): 31 s on one H200.", "DD-r²SCAN relaxation and search for lower states, in the DFT code, 2 runs (120 atoms): 585 to 1,128 s each on 16 vCPUs (AMD EPYC, Intel Xeon).", "r²SCAN relaxation and search for lower states of the perfect supercell, in the DFT code (120 atoms): 69 s on 8 vCPUs (AMD EPYC).", "r²SCAN relaxation and search for lower states, in the DFT code, 2 runs (120 atoms): 73 to 111 s each on 8 vCPUs (AMD EPYC)."]}